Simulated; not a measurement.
{"series": "Wet etching by water, helped by NH₃, with 3 further water molecules: Si–F, with OH or OSiH₃ on the centre", "what_changes": "the number of OSiH₃ groups on the centre", "about": "These values are gathered from the members' own records, and the series may have further members that aren't given here. A pair of members is compared in the methods that have both. The methods disagree on it if two put it in opposite orders, each by more than any stated margin, and it's otherwise too close to tell if one is within that margin. Signs are counted likewise. A percentage is null where the mean size is within the margin. Agreement between methods doesn't show that they're right.", "quantities": [{"quantity": "the free-energy barrier at 25 °C, in kJ/mol, as the largest rise from the separate reactants, their complex or an intermediate", "methods_and_checks": ["Each cluster is a free molecule, whose name gives the bond that breaks after a dash, or as atoms 1 and 2 of its SMILES, and one step's rate isn't a film's etch rate. The functionals' values are def2-TZVPD single points by PySCF 2.15.1, in SMD water unless another continuum is named, on B3LYP-D4's structures, which a learned potential proposed, and with B3LYP-D4's vibrations. Any CCSD(T) is Psi4 1.11's DLPNO, with MP2's correction to the basis limit and ωB97M-V's solvation. The separate reactants are the cluster alone, and the etchant with its waters, each at 1 mol/L but for water, which is pure. Every method's barrier is along the path whose top is the lowest found by ωB97M-V, though it may start from a minimum beside that path, and every method's highest free energy is on that same path, which needn't be the lowest by the other methods. These calculations missed their check against measurements. ωB97M-V's barriers are 13 kJ/mol (17%) off on average for molecules in water, and order 49 of 53 clearly different pairs rightly, but its differences are about as far off as the measured ones are large. Against films' etch rates it's 27 kJ/mol (30%) off for Si, Ge and their compounds, and 44 (54%) too low for metals' oxides. It orders only 24 of 35 clear pairs of films rightly, and wrongly makes nitride faster than silica in dilute HF, and Ge slower than Si in H₂O₂.", "Water's own path also runs in such a bath, so a barrier above water's doesn't mean that this etchant slows the step."], "members": [{"member": "Si(OH)₃–F", "note": "Associative.", "ωB97M-V": 36.5, "PBE0-D3(BJ)": 38.3, "r²SCAN-D4": 31.1, "LC-ωPBE-D3(BJ)": 39.7, "CCSD(T)": 43.3, "ωB97M-V in C-PCM": 42.5}, {"member": "Si(OSiH₃)₃–F", "note": "Associative.", "ωB97M-V": 47.7}]}, {"quantity": "the path's highest free energy above the separate reactants at 25 °C, in kJ/mol", "methods_and_checks": ["Each cluster is a free molecule, whose name gives the bond that breaks after a dash, or as atoms 1 and 2 of its SMILES, and one step's rate isn't a film's etch rate. The functionals' values are def2-TZVPD single points by PySCF 2.15.1, in SMD water unless another continuum is named, on B3LYP-D4's structures, which a learned potential proposed, and with B3LYP-D4's vibrations. Any CCSD(T) is Psi4 1.11's DLPNO, with MP2's correction to the basis limit and ωB97M-V's solvation. The separate reactants are the cluster alone, and the etchant with its waters, each at 1 mol/L but for water, which is pure. Every method's barrier is along the path whose top is the lowest found by ωB97M-V, though it may start from a minimum beside that path, and every method's highest free energy is on that same path, which needn't be the lowest by the other methods. These calculations missed their check against measurements. ωB97M-V's barriers are 13 kJ/mol (17%) off on average for molecules in water, and order 49 of 53 clearly different pairs rightly, but its differences are about as far off as the measured ones are large. Against films' etch rates it's 27 kJ/mol (30%) off for Si, Ge and their compounds, and 44 (54%) too low for metals' oxides. It orders only 24 of 35 clear pairs of films rightly, and wrongly makes nitride faster than silica in dilute HF, and Ge slower than Si in H₂O₂.", "Water's own path also runs in such a bath, so a barrier above water's doesn't mean that this etchant slows the step."], "members": [{"member": "Si(OH)₃–F", "ωB97M-V": 36.5, "PBE0-D3(BJ)": 38.3, "r²SCAN-D4": 31.1, "LC-ωPBE-D3(BJ)": 39.7, "CCSD(T)": 43.3, "ωB97M-V in C-PCM": 42.5}, {"member": "Si(OSiH₃)₃–F", "ωB97M-V": 47.7}]}]}